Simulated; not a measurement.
{"material": "Fm-3m ScAs(100) on P-4m2 InGaSb₂(001) [zincblende (100)]", "family": "metals on semiconductors and insulators", "design": {"substrate": "InGaSb2", "film": "ScAs", "fit": 1}, "method": "One abrupt interface between two stoichiometric slabs in vacuum, at 0 K, with the film strained to the substrate. Indices are on the axes of each space group's standard setting. Each crystal was relaxed beforehand in r²SCAN+rVV10 in VASP. The learned potential PET-MAD ranked its faces and endings, and with D3 chose the arrangement, and but for magnetic metals and some other magnets set the film's thinning and inner displacements and each slab's far face, which DFT holds as they are. r²SCAN+rVV10 in our DFT code (PAW, 480 eV, dipole correction) relaxed up to 6 Å on each side of the interface, and the same atoms of each slab alone, for up to three pairs of endings. The values are those of the pair with the highest work of separation less the cost of its two cuts, which is the potential's less what the bare slabs gain in DFT. Band edges are those of the unstrained bulk crystals in HSE06, plus any spin–orbit shift from r²SCAN in VASP, lined up by the atoms' potentials in each slab's middle, and followed to the interface along any field there.", "check_against_measurements": {"summary": "The barriers were compared with published measurements on 249 pairs, whatever face was measured and with a pair's two barriers related by its measured gap, and were 0.45 eV off for electrons and 0.53 for holes (root mean square), with the largest misses on wide gaps. Their differences between two substrates under one metal beat predicting none, though for electrons only narrowly without the gaps of over 5 eV, but those between two metals on one substrate didn't: they were 0.44 eV off against 0.38, though 70% of those measured at 0.2 eV or more had the right sign. The works were compared with those of 62 pairs, mostly from liquid drops on ceramics or glass and then raised by 28% (the median by which the solid metals' calculated surface energies exceed their liquids' measured surface tensions), and were 0.76 J/m² too high on average, most of all on nitrides, SiC and diamond, and their differences were worse than predicting none (1.04 against 0.54 J/m²). The dipole is unchecked. Where two metals' barriers were calculated to differ by 0.65 eV or more, the measured difference was typically a third of that, so a ranking of metals is the calculation's, and may not hold in real contacts. The 25 electron barriers that were calculated at 0.6 eV or less, with 1.5 eV or more for holes, were 0.5 eV too low on average. About a fifth of the library was added after this comparison: most of its magnets, ordered alloys and semimetals, every crystal of over 24 atoms, and those with Pr, Nd or a noble gas. Eleven electron barriers with those metals, seven of them Cr's, were then 0.77 eV off, or 0.43 without Cr on BN, which was 2.2 eV too low. Three more were stopped unfinished.", "properties": {"electron barrier": {"bar": "missed, with an error in a change of substrate of 0.63 eV, against a bar of 0.40 and 1.31 for predicting no change", "least_change_taken_as_resolved": "0.65 eV"}, "hole barrier": {"bar": "missed, with an error in a change of substrate of 0.80 eV, against a bar of 0.40 and 1.71 for predicting no change", "least_change_taken_as_resolved": "0.8 eV"}}, "failed": {"a barrier's change between two metals on one substrate": "an error of 0.44 eV, against a bar of 0.40 and 0.38 for predicting no change", "work of separation": "an error in a change of 1.04 J/m², against a bar of 0.45 and 0.54 for predicting no change"}}, "warnings": ["Under this face, InGaSb₂'s ordered cell has planes with unlike shares of In and Ga, where a random alloy's are alike. So its bare levels and the values belong to this ordering and ending, and needn't be the alloy's.", "InGaSb₂ is a small ordered cell, which stands for a crystal whose mixed atoms are usually disordered. Its gap and band edges may differ from a random one's by a few tenths of an eV.", "Nothing tests how far the two crystals would react in time, or whether this interface could be grown. Other faces, endings or oxygen contents can give very different values."], "caution": "Some of these results are doubtful; see the notes after them.", "substrate": {"formula": "InGaSb2", "space_group": "P-4m2", "lattice_lengths_A": [4.445, 4.445, 6.388], "face": "(001)", "cells_in_the_ending": 2, "outer_planes_before_relaxing": "Ga, Sb₂ at 1.5 Å", "on_the_relaxed_bare_face": "each element's outermost atom lies at a depth of 0.0 Å for Sb, 0.0 Å for Ga and 1.8 Å for In", "hse06_gap_eV": 0.11, "r2scan_rvv10_gap_without_spin_orbit_coupling_eV": 0.06, "spin_orbit_coupling_included": true, "bare_ionisation_energy_eV": 4.36, "bare_electron_affinity_eV": 4.24}, "film": {"formula": "ScAs", "space_group": "Fm-3m", "lattice_lengths_A": [5.47, 5.47, 5.47], "face": "(100)", "cells_in_the_ending": 1, "outer_planes_before_relaxing": "ScAs, ScAs at 2.7 Å", "on_the_relaxed_bare_face": "each element's outermost atom lies at a depth of 0.0 Å for As and 0.2 Å for Sc", "note": "The lattice lengths are the unstrained crystal's, and the bare levels the strained film's.", "bare_work_function_eV": 4.31}, "fit": "5 cells of ScAs(100) on 4 of InGaSb₂(001), with [031] along [010], in 79.0 Å² and 114 atoms; the film is strained by +2.8% and +2.8% in the plane and −0.9% along its normal", "values": {"electron_barrier_eV": 0.24, "hole_barrier_eV": -0.13, "work_of_separation_J_per_m2": 0.66, "shortest_distance_across_A": 2.47, "interface_dipole_eV": -0.17}, "standard_errors": {"electron_barrier_eV": 0.2, "hole_barrier_eV": 0.2, "interface_dipole_eV": 0.2}, "definitions": {"electron_barrier_eV": "The substrate's conduction edge less the Fermi level.", "hole_barrier_eV": "The Fermi level less the substrate's valence edge.", "work_of_separation_J_per_m2": "The energy to part the interface into two relaxed slabs, with the film still strained.", "shortest_distance_across_A": "The shortest distance between an atom of the substrate and one of the film.", "interface_dipole_eV": "How far joining raises the film's levels against the substrate's, from where a common vacuum level puts them.", "standard_errors": "Rough allowances for tied endings, a field in a slab, charge in r²SCAN's bands or a semimetal's gap on the k-mesh. They aren't statistical, and leave out the method's own error."}, "search": ["the learned potential PET-MAD, with D3's dispersion, relaxed 32 placings of 2 pairs of endings, and has a work of separation of 0.76 J/m² for this one", "InGaSb₂(001) is made neutral by a partly filled outer plane, and ends, before relaxing and in 2 cells of its face, in Ga, Sb₂ at 1.5 Å", "ScAs ends, before relaxing and in one cell of its face, in ScAs, ScAs at 2.7 Å", "InGaSb₂'s indices are on its ordered cell's axes, and its (001) is the (100) face of its parent zincblende"], "other_endings": ["in the same DFT with InGaSb₂ ending in In, Sb₂ at 1.7 Å, which ranks 0.03 J/m² behind: electron barrier 0.28 eV, hole barrier −0.17 eV, dipole −0.03 eV and work of separation 0.67 J/m², with a bare ionisation energy of 4.17 eV for InGaSb₂ and As–In nearest across (its joined cell's furthest atom, of In, moved 0.87 Å; less sure, for charge in r²SCAN's own bands, a negative barrier and a rearranged bare slab)"], "bonding": "shortest distance across 2.47 Å (As–Ga, the film's atom first); contacts within 1.17 times their covalent radii and 0.7 Å of both atoms' shortest: As–Ga 3.8 per nm² at 2.47–2.78 Å, Sc–Ga 2.5 per nm² at 2.92–3.08 Å, Sc–Sb 5.1 per nm² at 3.10–3.26 Å", "structure": {"cell_A": [[0.0, 8.889, 0.0], [-8.889, 0.0, 0.0], [0.0, 0.0, 50.4]], "symbols": "Ga Sb Sb In In Sb Sb Ga Ga Sb Sb In In Sb Sb Ga Ga Sb Sb In In Sb Sb Ga Ga Sb Sb In In Sb Sb Ga Ga Sb Sb In In Sb Sb Ga Ga Sb Sb In In Sb Sb Ga Ga Sb Sb In In Sb Sb Ga Ga Sb Sb In In Sb Sb Ga Sc As Sc As Sc As Sc As Sc As Sc As Sc As Sc As Sc As Sc As Sc As Sc As Sc As Sc As Sc As Sc As Sc As Sc As Sc As Sc As Sc As Sc As Sc As Sc As Sc As", "substrate_atoms": 64, "positions_from_the_learned_potential_A": [[-2.22, 6.67, 6.94], [-6.67, 4.73, 6.95], [-2.22, 4.17, 6.94], [-8.89, 0.0, 8.73], [-0.0, 4.45, 8.73], [-0.0, 6.67, 10.46], [-8.88, 2.23, 10.46], [-2.22, 6.67, 11.93], [-2.22, 2.22, 11.93], [-6.67, 4.44, 13.42], [-2.22, 4.44, 13.42], [0.0, 0.0, 15.13], [0.0, 4.44, 15.13], [0.0, 6.67, 16.83], [0.0, 2.22, 16.83], [-2.22, 6.67, 18.32], [-2.22, 2.22, 18.32], [-6.67, 4.44, 19.81], [-2.22, 4.44, 19.81], [0.0, 0.0, 21.51], [0.0, 4.44, 21.51], [0.0, 6.67, 23.22], [0.0, 2.22, 23.22], [-2.22, 6.67, 24.71], [-2.22, 2.22, 24.71], [-6.69, 4.45, 26.16], [-2.32, 4.43, 26.15], [-8.84, 0.25, 27.95], [-0.1, 4.64, 27.8], [-0.73, 6.9, 29.48], [-8.16, 2.61, 29.53], [-1.64, 2.43, 30.57], [-6.67, 2.22, 6.94], [-2.22, 0.28, 6.95], [-6.66, 8.61, 6.94], [-4.44, 4.45, 8.73], [-4.44, 0.0, 8.73], [-4.45, 2.23, 10.46], [-4.44, 6.67, 10.46], [-6.67, 2.22, 11.93], [-6.67, 6.67, 11.93], [-2.22, 0.0, 13.42], [-6.67, 0.0, 13.42], [-4.44, 4.44, 15.13], [-4.44, 0.0, 15.13], [-4.44, 2.22, 16.83], [-4.44, 6.67, 16.83], [-6.67, 2.22, 18.32], [-6.67, 6.67, 18.32], [-2.22, 0.0, 19.81], [-6.67, 0.0, 19.81], [-4.44, 4.44, 21.51], [-4.44, 0.0, 21.51], [-4.44, 2.22, 23.22], [-4.44, 6.67, 23.22], [-6.67, 2.22, 24.71], [-6.67, 6.67, 24.71], [-2.17, 0.02, 26.19], [-6.6, 8.88, 26.24], [-4.5, 4.17, 27.93], [-4.35, 8.68, 27.98], [-4.16, 1.97, 29.75], [-4.64, 6.34, 29.68], [-7.19, 6.4, 30.25], [-8.57, 3.5, 43.29], [-5.9, 2.61, 43.46], [-5.9, 2.61, 40.71], [-8.57, 3.5, 40.68], [-8.57, 3.5, 37.99], [-5.9, 2.61, 37.99], [-5.91, 2.64, 35.33], [-8.57, 3.5, 35.28], [-8.51, 3.42, 32.62], [-5.95, 2.67, 32.64], [-5.01, 5.28, 43.29], [-2.34, 4.39, 43.46], [-2.34, 4.39, 40.71], [-5.01, 5.27, 40.68], [-5.01, 5.27, 37.99], [-2.35, 4.38, 37.99], [-2.32, 4.36, 35.25], [-4.98, 5.28, 35.27], [-4.94, 5.33, 32.58], [-2.29, 4.33, 32.41], [-6.79, 8.84, 43.29], [-4.12, 7.94, 43.46], [-4.12, 7.94, 40.71], [-6.79, 8.83, 40.68], [-6.79, 8.83, 37.99], [-4.12, 7.94, 37.99], [-4.11, 7.92, 35.3], [-6.83, 8.84, 35.3], [-6.76, 0.03, 32.72], [-4.16, 8.0, 32.6], [-3.23, 1.72, 43.29], [-0.56, 0.83, 43.46], [-0.56, 0.83, 40.71], [-3.24, 1.72, 40.68], [-3.24, 1.72, 37.99], [-0.57, 0.83, 37.99], [-0.63, 0.84, 35.27], [-3.25, 1.73, 35.33], [-3.42, 1.7, 32.7], [-0.66, 0.8, 32.49], [-1.46, 7.06, 43.29], [-7.68, 6.17, 43.46], [-7.68, 6.17, 40.71], [-1.46, 7.05, 40.68], [-1.46, 7.05, 37.99], [-7.68, 6.16, 37.99], [-7.67, 6.16, 35.31], [-1.45, 7.03, 35.23], [-1.5, 7.06, 32.51], [-7.63, 6.18, 32.62]], "relaxed_positions_A": [[-2.22, 6.67, 6.94], [-6.67, 4.73, 6.95], [-2.22, 4.17, 6.94], [-8.89, 0.0, 8.73], [0.0, 4.45, 8.73], [-0.0, 6.67, 10.46], [-8.88, 2.23, 10.46], [-2.22, 6.67, 11.93], [-2.22, 2.22, 11.93], [-6.67, 4.44, 13.42], [-2.22, 4.44, 13.42], [0.0, 0.0, 15.13], [0.0, 4.44, 15.13], [0.0, 6.67, 16.83], [0.0, 2.22, 16.83], [-2.22, 6.67, 18.32], [-2.22, 2.22, 18.32], [-6.67, 4.44, 19.81], [-2.22, 4.44, 19.81], [0.0, 0.0, 21.51], [0.0, 4.44, 21.51], [0.0, 6.67, 23.22], [0.0, 2.22, 23.22], [-2.22, 6.67, 24.71], [-2.22, 2.22, 24.71], [-6.68, 4.45, 26.17], [-2.31, 4.43, 26.15], [-8.84, 0.25, 27.94], [-0.09, 4.62, 27.79], [-0.72, 6.88, 29.48], [-8.16, 2.59, 29.54], [-1.67, 2.5, 30.55], [-6.67, 2.22, 6.94], [-2.22, 0.28, 6.95], [-6.66, 8.61, 6.94], [-4.44, 4.45, 8.73], [-4.44, 0.0, 8.73], [-4.45, 2.23, 10.46], [-4.44, 6.67, 10.46], [-6.67, 2.22, 11.93], [-6.67, 6.67, 11.93], [-2.22, 0.0, 13.42], [-6.67, 0.0, 13.42], [-4.44, 4.44, 15.13], [-4.44, 0.0, 15.13], [-4.44, 2.22, 16.83], [-4.44, 6.67, 16.83], [-6.67, 2.22, 18.32], [-6.67, 6.67, 18.32], [-2.22, 0.0, 19.81], [-6.67, 0.0, 19.81], [-4.44, 4.44, 21.51], [-4.44, 0.0, 21.51], [-4.44, 2.22, 23.22], [-4.44, 6.67, 23.22], [-6.67, 2.22, 24.71], [-6.67, 6.67, 24.71], [-2.18, 0.01, 26.2], [-6.61, 8.88, 26.25], [-4.48, 4.18, 27.91], [-4.36, 8.68, 27.98], [-4.16, 1.99, 29.73], [-4.6, 6.35, 29.69], [-7.17, 6.39, 30.21], [-8.58, 3.51, 43.34], [-5.91, 2.61, 43.51], [-5.91, 2.61, 40.75], [-8.58, 3.5, 40.72], [-8.58, 3.5, 38.03], [-5.91, 2.61, 38.03], [-5.91, 2.64, 35.36], [-8.59, 3.51, 35.33], [-8.52, 3.43, 32.66], [-5.97, 2.66, 32.69], [-5.02, 5.28, 43.34], [-2.35, 4.39, 43.51], [-2.35, 4.39, 40.75], [-5.02, 5.28, 40.72], [-5.02, 5.28, 38.03], [-2.35, 4.39, 38.03], [-2.33, 4.36, 35.28], [-4.99, 5.28, 35.31], [-4.98, 5.33, 32.62], [-2.31, 4.33, 32.44], [-6.8, 8.84, 43.34], [-4.13, 7.95, 43.51], [-4.13, 7.95, 40.75], [-6.8, 8.83, 40.72], [-6.8, 8.83, 38.03], [-4.13, 7.94, 38.03], [-4.12, 7.92, 35.33], [-6.83, 8.83, 35.35], [-6.78, 0.04, 32.76], [-4.17, 8.01, 32.62], [-3.24, 1.73, 43.34], [-0.57, 0.84, 43.51], [-0.57, 0.84, 40.75], [-3.24, 1.72, 40.72], [-3.24, 1.72, 38.03], [-0.58, 0.83, 38.03], [-0.63, 0.84, 35.31], [-3.26, 1.73, 35.36], [-3.44, 1.69, 32.73], [-0.67, 0.81, 32.52], [-1.46, 7.06, 43.34], [-7.68, 6.17, 43.51], [-7.68, 6.17, 40.75], [-1.47, 7.06, 40.72], [-1.47, 7.06, 38.03], [-7.69, 6.17, 38.03], [-7.68, 6.16, 35.35], [-1.46, 7.03, 35.27], [-1.48, 7.06, 32.53], [-7.63, 6.18, 32.62]], "largest_force_eV_per_A": 0.031}, "notes_on_the_results": {"known_limit": "Against measurements of liquid metals on crystals with a gap, this method's works of separation did worse than predicting no change. They are those of ideal, clean faces, and can be many times the measured ones, above all on diamond, SiC and nitrides. ", "warnings": ["InGaSb₂'s bare levels, and so the dipole, are those of its partly filled plane, and may be far from a real surface's. So may the line-up, where the crystals hardly bond.", "r²SCAN inverts InGaSb₂'s bands, at least with spin–orbit coupling, so its shifts are those of its p and s levels at Γ, which were told apart once beforehand. Its edges are less sure for that.", "The Fermi level has reached r²SCAN's own valence band, whose carriers hold it back, so the barriers are less sure. The edges are read just behind the relaxed atoms.", "A negative barrier's size isn't reliable, since the edges were corrected after the charge had settled, and the k-mesh misses the band's extremum. It means that there is little or no barrier, and that the other is about the gap.", "ScAs has few states at its Fermi level, which its faces, strain or doping can therefore move, and it's calculated without spin–orbit coupling.", "Alone, the slab of InGaSb₂ has rearranged, moving an atom of Ga by 1.4 Å. Its bare levels are that slab's, and the work is measured against it."]}, "run_times": ["structure search with the learned potential PET-MAD and D3 (114 atoms): 268 s on 16 vCPUs (AMD EPYC).", "r²SCAN+rVV10 potentials and edges of a bulk crystal in our DFT code (4 atoms): 4 s on 16 vCPUs (AMD EPYC).", "HSE06 band edges of a bulk crystal in our DFT code (4 atoms): 6 s on 16 vCPUs (AMD EPYC).", "r²SCAN+rVV10 relaxation of a slab in our DFT code, 5 runs (50 to 114 atoms): 29 to 161 s each on 16 vCPUs (AMD EPYC, Intel Xeon).", "r²SCAN+rVV10 single point of a slab in our DFT code, 2 runs (114 atoms): 308 to 468 s each on 60 vCPUs (Intel Xeon).", "r²SCAN+rVV10 single point of a slab in our DFT code, 3 runs (50 to 64 atoms): 117 to 225 s each on 16 vCPUs (AMD EPYC, Intel Xeon)."]}